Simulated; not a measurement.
{"formula": "SrAlCmO4", "space_group": "I4mm", "property": "magnetic ground state among collinear orders", "method": {"name": "r²SCAN", "program": "dft", "known_error": "On compounds of Ce, Yb and the actinides in our tests, it told rightly whether a magnet has a net moment or is an antiferromagnet in 29 of 41, and gave moments to 30 of 43 that have no magnetic order."}, "notes": ["The moments are spins alone, and a site's is that within a sphere whose radius is about 0.4 of its atom's shortest bond.", "The values with spin–orbit coupling rest on a further run, with no atom moved and the spins started along c. All the others leave it out.", "Nearly all the compounds of Cm from which the hull is built are copies of like elements' compounds, so a missing competing phase is likelier than usual.", "The gap in r²SCAN is typically 20 to 30% too narrow, by our tests.", "With spin–orbit coupling a gap in r²SCAN is usually too narrow, so it needn't be nearer the real one than the gap without."], "caution": "Some of these results are doubtful; see the notes after them.", "structure": {"cell": {"a": 3.731, "c": 12.317}, "sites": [["Sr", "2a", 0, 0, 0], ["Al", "2a", 0, 0, 0.3595], ["Cm", "2a", 0, 0, 0.7156], ["O", "2a", 0, 0, 0.1955], ["O", "2a", 0, 0, 0.5213], ["O", "4b", 0, 0.5, 0.3496]], "relaxed_in": "r²SCAN", "starting_structure": "a guess, made by putting other elements into another crystal's structure, with its cell estimated from like compounds, by learned potentials and a fit to DFT's volumes"}, "values": {"magnetic_order": "antiferromagnetic", "kind_of_order_is_decided_in_this_method": true, "net_moment_μB_per_formula_unit": 0.0, "site_moments_μB": {"Cm": [6.45, -6.45]}, "with_spin_orbit": {"sizes_of_spin_moments_μB": {"Cm": 6.27}}, "without_it_on_the_same_k_points": {"sizes_of_spin_moments_μB": {"Cm": 6.45}}, "list_of_orders": [{"order": "the ground state's order (spins opposed in all of the Cm–Cm pairs at 3.73 Å, none at 5.28 Å and half at 6.70 Å)", "energy_meV_per_magnetic_atom": -10.0}, {"order": "spins opposed in half of the Cm–Cm pairs at 3.73 Å, all at 5.28 Å and half at 6.70 Å", "energy_meV_per_magnetic_atom": -4.4}, {"order": "spins opposed in none of the Cm–Cm pairs at 3.73 Å, none at 5.28 Å and all at 6.70 Å", "energy_meV_per_magnetic_atom": -0.6}, {"order": "parallel spins", "energy_meV_per_magnetic_atom": 0}]}, "ground_state": {"method": "r²SCAN", "program": "dft", "energy_above_hull_meV_per_atom": 3}, "notes_on_the_results": {"notes": ["By their coarse meshes of k-points, the list's energies can be several meV off.", "Spins are opposed in all of the Cm–Cm pairs at 3.73 Å and in none at 5.28 Å. The spins form alternating (110) layers, 2.6 Å apart. The pairs that O bridges at over 140° are Cm–O–Cm at 5.28 Å (169°), all parallel.", "This is the lowest state found from four collinear starts. The list's distances and energies, per Cm, are from rougher runs with fewer k-points, on the structure relaxed from parallel spins. With the full k-points, and relaxed only where that promised a gain, this state lies 10.0 meV per Cm below parallel spins. Relaxing this order promised next to no gain, so its structure is the one to which the parallel start relaxed."]}}